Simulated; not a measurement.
{"formula": "Y4Ti3O12", "space_group": "P-1", "property": "effective masses", "method": {"name": "r²SCAN without spin–orbit coupling or phonons, as the bare bands' conductivity masses, averaged over each edge's carriers at 300 K", "program": "The DFT code and BoltzTraP2 26.3.1"}, "notes": ["A carrier's mass is the harmonic mean over directions.", "The distance to the next band is the least at one k-point, among the states within 0.1 eV of the edge.", "A density-of-states mass gives the effective density of states at 300 K, and can lie under the conductivity mass where a band isn't parabolic.", "Values are capped at 50 mₑ. A heavier mass is only rough, and the interpolation's noise can make it far too light.", "Coordinates of k are in the reciprocal axes of the conventional cell.", "The remaining notes are on the crystal's structure and ground state.", "In a wide-gap oxide of Ti, V, Nb, Ta, Mo or W, the gap in r²SCAN is typically 0 to 15% below the measured edge of absorption, by our tests."], "caution": "Some of these results are doubtful; see the notes after them.", "values": {"electron_mass_mₑ": 12, "electron_masses_by_direction_mₑ": {"at 3° from b": 4.4, "at 7° from a": "over 50", "at 6° from the normal to the ab plane": "over 50"}, "electron_density_of_states_mass_mₑ": 11, "effective_density_of_conduction_states_at_300_K_per_cm3": 8.8e+20, "conduction_bottom_at": "Γ", "distance_to_the_next_conduction_band_eV": 0.05, "hole_mass_mₑ": 4.7, "hole_masses_by_direction_mₑ": {"at 14° from [110]": 1.9, "at 16° from [1−10]": 10, "at 3° from the normal to the ab plane": "over 50"}, "hole_density_of_states_mass_mₑ": 5.3, "effective_density_of_valence_states_at_300_K_per_cm3": 3e+20, "valence_top_at": "zone-boundary point k = (0.5, −0.5, 0)", "distance_to_the_next_valence_band_eV": 0.05}, "structure": {"cell": {"a": 6.171, "b": 6.386, "c": 12.791, "alpha": 99.35, "beta": 102.93, "gamma": 96.06}, "sites": [["Y", "2i", 0.1067, 0.1364, 0.4063], ["Y", "2i", 0.2251, 0.3956, 0.688], ["Y", "2i", 0.209, 0.402, 0.1808], ["Y", "2i", 0.3724, 0.709, 0.9569], ["Ti", "2i", 0.0625, 0.1518, 0.8946], ["Ti", "2i", 0.3286, 0.646, 0.443], ["Ti", "2i", 0.4981, 0.9738, 0.7155], ["O", "2i", 0.0242, 0.7765, 0.98], ["O", "2i", 0.0941, 0.4077, 0.8447], ["O", "2i", 0.0914, 0.432, 0.3403], ["O", "2i", 0.0922, 0.8064, 0.4581], ["O", "2i", 0.1742, 0.0315, 0.2148], ["O", "2i", 0.2166, 0.0507, 0.6998], ["O", "2i", 0.4136, 0.5376, 0.0901], ["O", "2i", 0.33, 0.4321, 0.5331], ["O", "2i", 0.3303, 0.0649, 0.9311], ["O", "2i", 0.4083, 0.7129, 0.3139], ["O", "2i", 0.4375, 0.7224, 0.7702], ["O", "2i", 0.4847, 0.1384, 0.419]], "relaxed_in": "r²SCAN", "starting_structure": "a guess, made by putting other elements into a known structure and scaling its cell"}, "ground_state": {"method": "r²SCAN", "program": "dft", "energy_above_hull_meV_per_atom": 57, "magnetic_order": "none"}, "notes_on_the_results": {"notes": ["Electrons, whose edge lies at Γ: 4.41 mₑ at 3° from b, 67 at 7° from a and 210 at 6° from the normal to the ab plane, with a harmonic mean of 12.2. Their density-of-states mass, with all bands and valleys, is 10.7 mₑ. At the edge's own wavevector, the next band lies 0.12 eV higher. Among the states within 0.1 eV of the edge, that vertical distance falls to about 0.05 eV.", "Holes, whose edge lies at the zone-boundary point k = (0.5, −0.5, 0): 1.90 mₑ at 14° from [110], 10.5 at 16° from [1−10] and 61 at 3° from the normal to the ab plane, with a harmonic mean of 4.71. Their density-of-states mass, with all bands and valleys, is 5.27 mₑ. At the edge's own wavevector, the next band lies 0.18 eV lower. Among the states within 0.1 eV of the edge, that vertical distance falls to about 0.05 eV.", "The remaining notes are on the crystal's structure and ground state.", "The crystal's relaxation moved far from the starting structure."], "on_the_method": {"known_error": "We have no test on bands as narrow as its electrons' and holes', whose masses depend strongly on the functional, and whose real carriers often hop as small polarons."}}, "run_times": {"this_property": ["r²SCAN single point with band energies, 4 runs (38 atoms, 24 k-points): from 31 s (bands at 71 k-points) to 79 s (bands at 298 k-points) on 16 vCPUs (AMD EPYC), summing to 4.1 min.", "BoltzTraP2, band interpolation and Boltzmann transport (38 atoms, 11 bands, 329 irreducible k-points): 4 s on 4 vCPUs (AMD EPYC).", "Together these used 66 vCPU-minutes."]}}